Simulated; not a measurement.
{"series": "Diffusion of Te along interfaces of Ir (fcc)", "what_changes": "the liner or cap", "about": "These values are gathered from the members' own records, and the series may have further members that aren't given here. A pair of members is compared in the methods that have both. The methods disagree on it if two put it in opposite orders, each by more than any stated margin, and it's otherwise too close to tell if one is within that margin. Signs are counted likewise. A percentage is null where the mean size is within the margin. Agreement between methods doesn't show that they're right.", "quantities": [{"quantity": "activation energy in the easiest direction, in eV", "methods_and_checks": ["r²SCAN forms and saddles in the DFT code, from a learned potential's search, with the other methods as single points on those structures, scaled to their own lattices. They're at 0 K, with one defect in a small periodic cell. Each activation energy counts from the lowest state in its own cell, so an interface that binds the mover can have a higher one than the crystal and still carry more. H, B, C, N and O were made to travel only as interstitials. Guests weren't tried inside the liner or cap. This sort missed its lab check, of activation energies along wires' interfaces. Differences between liners or caps were off by 0.39 eV, or 128% of their measured size. Real liners and caps are often amorphous, and ours are crystals."], "members": [{"member": "coincidence interface of Ir(111) with O-terminated α-quartz SiO2(0001)", "note": "For Te as an interstitial, or on a site beside an interstitial Ir atom, at the interface: in this narrow cell it can travel through its periodic image, by a closed row of displaced atoms or by leaving a part of itself behind, which is no lone defect's route. Such forms, and the hops whose proposed paths do so, were set aside. ", "r²SCAN": 2.87, "PBEsol": 2.79, "RPBE": 2.72}, {"member": "coincidence interface of Ir(111) with Ti-terminated TiN(111)", "note": "For Te in place of Ir, with one Ir vacancy, at the interface: the host can rebuild around it into a structure that is 0.43 eV lower in r²SCAN, at the relaxations' settings. That was set aside, so its forms here are only metastable, and a route through rebuilt ones might have a lower top.", "r²SCAN": 3.08, "PBEsol": 3.24, "RPBE": 2.88}], "agreement": {"margin": 0.05, "all methods": {"on_each_member's_sign": {"agree": 2, "disagree": 0}, "on_each_pair's_order": {"agree": 1, "disagree": 0}}, "PBEsol against r²SCAN": {"on_each_member's_sign": {"agree": 2, "disagree": 0}, "on_each_pair's_order": {"agree": 1, "disagree": 0}, "mean_difference": 0.04, "mean_absolute_difference_as_percent_of_the_mean_size": 4.0, "mean_absolute_difference_in_changes_between_members_as_percent_of_their_mean_size": 114.3}, "RPBE against r²SCAN": {"on_each_member's_sign": {"agree": 2, "disagree": 0}, "on_each_pair's_order": {"agree": 1, "disagree": 0}, "mean_difference": -0.175, "mean_absolute_difference_as_percent_of_the_mean_size": 5.9, "mean_absolute_difference_in_changes_between_members_as_percent_of_their_mean_size": 23.8}}}, {"quantity": "segregation energy of the lowest state, in eV (negative where it's bound)", "methods_and_checks": ["r²SCAN forms and saddles in the DFT code, from a learned potential's search, with the other methods as single points on those structures, scaled to their own lattices. They're at 0 K, with one defect in a small periodic cell. Each activation energy counts from the lowest state in its own cell, so an interface that binds the mover can have a higher one than the crystal and still carry more. H, B, C, N and O were made to travel only as interstitials. Guests weren't tried inside the liner or cap. This sort missed its lab check, of activation energies along wires' interfaces. Differences between liners or caps were off by 0.39 eV, or 128% of their measured size. Real liners and caps are often amorphous, and ours are crystals."], "members": [{"member": "coincidence interface of Ir(111) with O-terminated α-quartz SiO2(0001)", "note": "For Te as an interstitial, or on a site beside an interstitial Ir atom, at the interface: in this narrow cell it can travel through its periodic image, by a closed row of displaced atoms or by leaving a part of itself behind, which is no lone defect's route. Such forms, and the hops whose proposed paths do so, were set aside. ", "r²SCAN": -3.33, "PBEsol": -3.21, "RPBE": -3.17}, {"member": "coincidence interface of Ir(111) with Ti-terminated TiN(111)", "note": "For Te in place of Ir, with one Ir vacancy, at the interface: the host can rebuild around it into a structure that is 0.43 eV lower in r²SCAN, at the relaxations' settings. That was set aside, so its forms here are only metastable, and a route through rebuilt ones might have a lower top.", "r²SCAN": -0.59, "PBEsol": -0.58, "RPBE": -0.56}], "agreement": {"margin": 0.05, "all methods": {"on_each_member's_sign": {"agree": 2, "disagree": 0}, "on_each_pair's_order": {"agree": 1, "disagree": 0}}, "PBEsol against r²SCAN": {"on_each_member's_sign": {"agree": 2, "disagree": 0}, "on_each_pair's_order": {"agree": 1, "disagree": 0}, "mean_difference": 0.065, "mean_absolute_difference_as_percent_of_the_mean_size": 3.3, "mean_absolute_difference_in_changes_between_members_as_percent_of_their_mean_size": 4.0}, "RPBE against r²SCAN": {"on_each_member's_sign": {"agree": 2, "disagree": 0}, "on_each_pair's_order": {"agree": 1, "disagree": 0}, "mean_difference": 0.095, "mean_absolute_difference_as_percent_of_the_mean_size": 4.8, "mean_absolute_difference_in_changes_between_members_as_percent_of_their_mean_size": 4.7}}}, {"quantity": "activation energy in the easiest direction less the perfect crystal's, in eV", "methods_and_checks": ["r²SCAN forms and saddles in the DFT code, from a learned potential's search, with the other methods as single points on those structures, scaled to their own lattices. They're at 0 K, with one defect in a small periodic cell. Each activation energy counts from the lowest state in its own cell, so an interface that binds the mover can have a higher one than the crystal and still carry more. H, B, C, N and O were made to travel only as interstitials. Guests weren't tried inside the liner or cap. This sort missed its lab check, of activation energies along wires' interfaces. Differences between liners or caps were off by 0.39 eV, or 128% of their measured size. Real liners and caps are often amorphous, and ours are crystals."], "members": [{"member": "coincidence interface of Ir(111) with O-terminated α-quartz SiO2(0001)", "note": "For Te as an interstitial, or on a site beside an interstitial Ir atom, at the interface: in this narrow cell it can travel through its periodic image, by a closed row of displaced atoms or by leaving a part of itself behind, which is no lone defect's route. Such forms, and the hops whose proposed paths do so, were set aside. ", "r²SCAN": -0.69, "PBEsol": -1.13, "RPBE": -0.62}, {"member": "coincidence interface of Ir(111) with Ti-terminated TiN(111)", "note": "For Te in place of Ir, with one Ir vacancy, at the interface: the host can rebuild around it into a structure that is 0.43 eV lower in r²SCAN, at the relaxations' settings. That was set aside, so its forms here are only metastable, and a route through rebuilt ones might have a lower top.", "r²SCAN": -0.49, "PBEsol": -0.68, "RPBE": -0.46}], "agreement": {"margin": 0.05, "all methods": {"on_each_member's_sign": {"agree": 2, "disagree": 0}, "on_each_pair's_order": {"agree": 1, "disagree": 0}}, "PBEsol against r²SCAN": {"on_each_member's_sign": {"agree": 2, "disagree": 0}, "on_each_pair's_order": {"agree": 1, "disagree": 0}, "mean_difference": -0.315, "mean_absolute_difference_as_percent_of_the_mean_size": 53.4, "mean_absolute_difference_in_changes_between_members_as_percent_of_their_mean_size": 125.0}, "RPBE against r²SCAN": {"on_each_member's_sign": {"agree": 2, "disagree": 0}, "on_each_pair's_order": {"agree": 1, "disagree": 0}, "mean_difference": 0.05, "mean_absolute_difference_as_percent_of_the_mean_size": 8.5, "mean_absolute_difference_in_changes_between_members_as_percent_of_their_mean_size": 20.0}}}, {"quantity": "activation energy of that mover's dilute flux in the easiest direction less the perfect crystal's, in eV (with the segregation energy counted)", "methods_and_checks": ["r²SCAN forms and saddles in the DFT code, from a learned potential's search, with the other methods as single points on those structures, scaled to their own lattices. They're at 0 K, with one defect in a small periodic cell. Each activation energy counts from the lowest state in its own cell, so an interface that binds the mover can have a higher one than the crystal and still carry more. H, B, C, N and O were made to travel only as interstitials. Guests weren't tried inside the liner or cap. This sort missed its lab check, of activation energies along wires' interfaces. Differences between liners or caps were off by 0.39 eV, or 128% of their measured size. Real liners and caps are often amorphous, and ours are crystals."], "members": [{"member": "coincidence interface of Ir(111) with O-terminated α-quartz SiO2(0001)", "note": "For Te as an interstitial, or on a site beside an interstitial Ir atom, at the interface: in this narrow cell it can travel through its periodic image, by a closed row of displaced atoms or by leaving a part of itself behind, which is no lone defect's route. Such forms, and the hops whose proposed paths do so, were set aside. ", "r²SCAN": -4.03, "PBEsol": -4.34, "RPBE": -3.79}, {"member": "coincidence interface of Ir(111) with Ti-terminated TiN(111)", "note": "For Te in place of Ir, with one Ir vacancy, at the interface: the host can rebuild around it into a structure that is 0.43 eV lower in r²SCAN, at the relaxations' settings. That was set aside, so its forms here are only metastable, and a route through rebuilt ones might have a lower top.", "r²SCAN": -1.08, "PBEsol": -1.26, "RPBE": -1.03}], "agreement": {"margin": 0.05, "all methods": {"on_each_member's_sign": {"agree": 2, "disagree": 0}, "on_each_pair's_order": {"agree": 1, "disagree": 0}}, "PBEsol against r²SCAN": {"on_each_member's_sign": {"agree": 2, "disagree": 0}, "on_each_pair's_order": {"agree": 1, "disagree": 0}, "mean_difference": -0.245, "mean_absolute_difference_as_percent_of_the_mean_size": 9.6, "mean_absolute_difference_in_changes_between_members_as_percent_of_their_mean_size": 4.4}, "RPBE against r²SCAN": {"on_each_member's_sign": {"agree": 2, "disagree": 0}, "on_each_pair's_order": {"agree": 1, "disagree": 0}, "mean_difference": 0.145, "mean_absolute_difference_as_percent_of_the_mean_size": 5.7, "mean_absolute_difference_in_changes_between_members_as_percent_of_their_mean_size": 6.4}}}]}